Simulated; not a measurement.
{"formula": "FrTiTe2", "space_group": "C2/c", "property": "orbital make-up of the electronic states", "method": {"name": "r²SCAN+rVV10, with Löwdin's projections of the states", "program": "our DFT code", "known_error": "In our tests on 61 crystals, our DFT code and VASP agreed within 0.05 eV on a centre and 1 point on a share nine times in ten, but another choice of orbitals often changes a share by 10 to 60% of itself, and typically moves a centre by 0.1 eV, or by 0.3 for an early metal's d and 0.7 for a metal's p."}, "notes": ["Our DFT code projects the states on free atoms' orbitals, made orthogonal by Löwdin's method, and our own script averages over energy, so counts and shares are approximate.", "A shell's centre is the mean energy of the middle 80% of its filled states, over all its element's atoms, and its marks are the means around their 10% and 90% points. Its count includes its share of the bonds, so a formally empty shell has one too.", "Energies are from the valence-band top, and states are counted down to −17 eV. A shell may have gaps between its marks, so its centre is a mean and needn't be a level. Weight in a distant band can pull a mark far out, and the centre too.", "The shares of the highest filled and the lowest empty state are means over any states that are degenerate with them. Those within 0.3 eV can differ, since a flatter band nearby can outweigh that state.", "The rest of the states lies in shells that aren't named, such as most elements' outer s, or in no orbital, as between the atoms. Most metals' empty p shells aren't projected on, so their neighbours' counts and shares take in part of that weight.", "These states are calculated without spin–orbit coupling, which would split Te 5p.", "The remaining notes are on the crystal's structure and ground state.", "Nearly all the compounds of Fr from which the hull is built are copies of like elements' compounds, so a missing competing phase is likelier than usual.", "Without a U, the gap in r²SCAN+rVV10 of a compound with moments on an open d shell can be several times too narrow.", "r²SCAN+rVV10 can choose the wrong magnetic order, or give one to a crystal that really has none."], "caution": "The crystal's structure or ground state is in some doubt; see the notes after the results.", "structure": {"cell": {"a": 8.22, "b": 13.695, "c": 6.486, "beta": 113.11}, "sites": [["Fr", "4e", 0, 0.145, 0.25], ["Ti", "4e", 0, 0.5018, 0.25], ["Te", "8f", 0.199, 0.3908, 0.1023]], "relaxed_in": "r²SCAN+rVV10", "starting_structure": "a guess, made by putting other elements into another crystal's structure, with its cell estimated from like compounds, by learned potentials and a fit to DFT's volumes"}, "values": {"filled_shells": {"Ti 3d": {"electrons_per_atom": 2.8, "centre_eV": -1.51, "lower_mark_eV": -4.0, "upper_mark_eV": -0.1}, "Te 5s": {"electrons_per_atom": 1.8, "centre_eV": -10.7, "lower_mark_eV": -11.1, "upper_mark_eV": -9.5}, "Te 5p": {"electrons_per_atom": 4.7, "centre_eV": -2.14, "lower_mark_eV": -3.2, "upper_mark_eV": -1.3}}, "shares_within_0.3_eV_of_the_valence_band_top_percent": {"Ti 3d": 88, "Te 5p": 5, "Te 5s": 2, "the rest": 5}, "shares_within_0.3_eV_of_the_conduction_band_bottom_percent": {"Ti 3d": 90, "Te 5p": 6, "the rest": 4}, "shares_of_the_highest_filled_state_percent": {"Ti 3d": 93, "Te 5p": 2, "Te 5s": 2, "the rest": 3}, "shares_of_the_lowest_empty_state_percent": {"Ti 3d": 96, "the rest": 4}, "other_spins_edge_below_the_valence_band_top_eV": 0.64, "other_spins_edge_above_the_conduction_band_bottom_eV": 0.26, "top_and_bottom_have_opposite_spins": false}, "ground_state": {"method": "r²SCAN+rVV10", "program": "our DFT code", "energy_above_hull_meV_per_atom": 0, "magnetic_order": "ferromagnetic", "kind_of_order_is_decided_in_this_method": false}, "notes_on_the_results": {"notes": ["The remaining notes are on the crystal's structure and ground state.", "The magnetic order is undecided, since the lowest states are too close to rank with confidence."]}, "run_times": {"this_property": ["Our DFT code, r²SCAN+rVV10 single point with density of states (8 atoms, 5×5×5 k-mesh, 810-point k-mesh for the density of states, spin-polarised): 56 s on 16 vCPUs (AMD EPYC)."]}}